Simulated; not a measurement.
{"formula": "GdSc(BO3)2", "space_group": "R-3", "property": "Bader charges", "method": {"name": "r²SCAN, with Bader's analysis of the density", "program": "our DFT code", "known_error": "In our tests on over 100 crystals, our DFT code's and VASP's mean charges of an element differed by 0.01 e in the median, and by about 0.3 e at most, in perchlorates, where our DFT code's match a calculation with all the electrons."}, "notes": ["A Bader charge is not an oxidation state: in a salt it's usually smaller, and in an alloy it also counts how the atoms share the space.", "Our own script averages the atoms' charges, and gives any maximum of the density on a bond between two like atoms of a non-metal or metalloid to those atoms.", "The remaining notes are on the crystal's structure and ground state.", "The gap in r²SCAN is typically 20 to 30% too narrow, by our tests.", "r²SCAN can choose the wrong magnetic order, or give one to a crystal that really has none."], "caution": "The crystal's structure or ground state is in some doubt; see the notes after the results.", "structure": {"cell": {"a": 4.898, "c": 16.097}, "sites": [["Gd", "3a", 0, 0, 0], ["Sc", "3b", 0, 0, 0.5], ["B", "6c", 0, 0, 0.2439], ["O", "18f", 0.0252, 0.2929, 0.2454]], "relaxed_in": "r²SCAN", "starting_structure": "a guess, made by putting other elements into another crystal's structure, and relaxing or resizing it with learned potentials"}, "values": {"mean_charges_e": {"Gd": 2.28, "Sc": 2.19, "B": 2.42, "O": -1.55}, "mean_basin_volumes_Å3": {"Gd": 14.6, "Sc": 8.4, "B": 1.6, "O": 14.2}}, "ground_state": {"method": "r²SCAN", "program": "our DFT code", "energy_above_hull_meV_per_atom": 14, "magnetic_order": "ferromagnetic", "kind_of_order_is_decided_in_this_method": false}, "notes_on_the_results": {"notes": ["The remaining notes are on the crystal's structure and ground state.", "The magnetic order is undecided, since the lowest states are too close to rank with confidence.", "The gap depends on the order: in r²SCAN and on the same k-points, another state, with opposed spins and no net moment, has a gap that is 0.08 eV wider."]}, "run_times": {"this_property": ["Our DFT code, r²SCAN single point with Bader charges (10 atoms, 8×8×8 k-mesh, spin-polarised): 14 s on 16 vCPUs (Intel Xeon)."]}}